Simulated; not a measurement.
{"series": "Pairs of Ba on a site of Hf with a defect between the sites in monoclinic HfO2, at the charge -1", "what_changes": "the partner", "about": "These values are gathered from the members' own records, and the series may have further members that aren't given here. A pair of members is compared in the methods that have both. The methods disagree on it if two put it in opposite orders, each by more than any stated margin, and it's otherwise too close to tell if one is within that margin. Signs are counted likewise. A percentage is null where the mean size is within the margin. Agreement between methods doesn't show that they're right.", "quantities": [{"quantity": "the relaxation volume with the Fermi level tied to the valence band's edge, in Å³", "methods_and_checks": ["Plane-wave PAW DFT, from supercells' stresses, with each method on its own lattice. Against measurements, and as a share of their mean size, HSE06 missed the volumes of 12 dopants in Si, Ge, GaAs and diamond by 20% on average, the pressure shifts of 16 levels in Si, Ge, GaAs and InP by 19%, and the traceless dipoles of 6 defects in Si and diamond by 26%, with every clear sign right. Most of those levels' shifts are largely the band's own. No other host was checked, and so no oxide or nitride."], "members": [{"member": "an interstitial Cu", "HSE06": 23.2, "DD-r²SCAN": 23.0, "r²SCAN": 23.0}, {"member": "an interstitial F", "HSE06": 18.5, "DD-r²SCAN": 18.6, "r²SCAN": 18.9}, {"member": "an interstitial H", "HSE06": 20.6, "DD-r²SCAN": 19.6, "r²SCAN": 19.9}, {"member": "an interstitial Li", "HSE06": 25.2, "DD-r²SCAN": 26.7, "r²SCAN": 26.7}], "agreement": {"margin": 0.7, "all methods": {"on_each_member's_sign": {"agree": 4, "disagree": 0}, "on_each_pair's_order": {"agree": 6, "disagree": 0}}, "DD-r²SCAN against HSE06": {"on_each_member's_sign": {"agree": 4, "disagree": 0}, "on_each_pair's_order": {"agree": 6, "disagree": 0}, "mean_difference": 0.1, "mean_absolute_difference_as_percent_of_the_mean_size": 3.2, "mean_absolute_difference_in_changes_between_members_as_percent_of_their_mean_size": 34.4}, "r²SCAN against HSE06": {"on_each_member's_sign": {"agree": 4, "disagree": 0}, "on_each_pair's_order": {"agree": 6, "disagree": 0}, "mean_difference": 0.25, "mean_absolute_difference_as_percent_of_the_mean_size": 3.2, "mean_absolute_difference_in_changes_between_members_as_percent_of_their_mean_size": 31.7}}}]}